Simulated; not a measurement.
{"material": "Fm-3m YP(100) on I-42d AgInTe₂(001)", "family": "metals on semiconductors and insulators", "design": {"substrate": "AgInTe2", "film": "YP", "fit": 1}, "method": "One abrupt interface between two stoichiometric slabs in vacuum, at 0 K, with the film strained to the substrate. Indices are on the axes of each space group's standard setting. Each crystal was relaxed beforehand in r²SCAN+rVV10 in VASP. The learned potential PET-MAD ranked its faces and endings, and with D3 chose the arrangement, and but for magnetic metals and some other magnets set the film's thinning and inner displacements and each slab's far face, which DFT holds as they are. r²SCAN+rVV10 in our DFT code (PAW, 480 eV, dipole correction) relaxed up to 6 Å on each side of the interface, and the same atoms of each slab alone, for up to three pairs of endings. The values are those of the pair with the highest work of separation less the cost of its two cuts, which is the potential's less what the bare slabs gain in DFT. Band edges are those of the unstrained bulk crystals in HSE06, plus any spin–orbit shift from r²SCAN in VASP, lined up by the atoms' potentials in each slab's middle, and followed to the interface along any field there.", "check_against_measurements": {"summary": "The barriers were compared with published measurements on 249 pairs, whatever face was measured and with a pair's two barriers related by its measured gap, and were 0.45 eV off for electrons and 0.53 for holes (root mean square), with the largest misses on wide gaps. Their differences between two substrates under one metal beat predicting none, though for electrons only narrowly without the gaps of over 5 eV, but those between two metals on one substrate didn't: they were 0.44 eV off against 0.38, though 70% of those measured at 0.2 eV or more had the right sign. The works were compared with those of 62 pairs, mostly from liquid drops on ceramics or glass and then raised by 28% (the median by which the solid metals' calculated surface energies exceed their liquids' measured surface tensions), and were 0.76 J/m² too high on average, most of all on nitrides, SiC and diamond, and their differences were worse than predicting none (1.04 against 0.54 J/m²). The dipole is unchecked. Where two metals' barriers were calculated to differ by 0.65 eV or more, the measured difference was typically a third of that, so a ranking of metals is the calculation's, and may not hold in real contacts. The 25 electron barriers that were calculated at 0.6 eV or less, with 1.5 eV or more for holes, were 0.5 eV too low on average. About a fifth of the library was added after this comparison: most of its magnets, ordered alloys and semimetals, every crystal of over 24 atoms, and those with Pr, Nd or a noble gas. Eleven electron barriers with those metals, seven of them Cr's, were then 0.77 eV off, or 0.43 without Cr on BN, which was 2.2 eV too low. Three more were stopped unfinished.", "properties": {"electron barrier": {"bar": "missed, with an error in a change of substrate of 0.63 eV, against a bar of 0.40 and 1.31 for predicting no change", "least_change_taken_as_resolved": "0.65 eV"}, "hole barrier": {"bar": "missed, with an error in a change of substrate of 0.80 eV, against a bar of 0.40 and 1.71 for predicting no change", "least_change_taken_as_resolved": "0.8 eV"}}, "failed": {"a barrier's change between two metals on one substrate": "an error of 0.44 eV, against a bar of 0.40 and 0.38 for predicting no change", "work of separation": "an error in a change of 1.04 J/m², against a bar of 0.45 and 0.54 for predicting no change"}}, "known_limit": "Against measurements of liquid metals on crystals with a gap, this method's works of separation did worse than predicting no change. They are those of ideal, clean faces, and can be many times the measured ones, above all on diamond, SiC and nitrides. Our DFT code often warns that a k-mesh, which is shifted off Γ, lacks the crystal's symmetry. For 107 bulk crystals with that warning, the HSE06 gaps were within 0.1 eV of VASP's. Its effect on the slabs is untested.", "warnings": ["Nothing tests how far the two crystals would react in time, or whether this interface could be grown. Other faces, endings or oxygen contents can give very different values."], "caution": "Some of these results are doubtful; see the notes after them.", "substrate": {"formula": "AgInTe2", "space_group": "I-42d", "lattice_lengths_A": [6.496, 6.496, 12.691], "face": "(001)", "cells_in_the_ending": 1, "outer_planes_before_relaxing": "Te, AgIn at 1.6 Å (the cut goes through a plane of Te₂, and leaves it partly filled, with Te)", "on_the_relaxed_bare_face": "each element's outermost atom lies at a depth of 0.0 Å for Te, 1.9 Å for Ag and 2.1 Å for In", "hse06_gap_eV": 0.8, "r2scan_rvv10_gap_without_spin_orbit_coupling_eV": 0.55, "spin_orbit_coupling_included": true, "bare_ionisation_energy_eV": 5.77, "bare_electron_affinity_eV": 4.97}, "film": {"formula": "YP", "space_group": "Fm-3m", "lattice_lengths_A": [5.67, 5.67, 5.67], "face": "(100)", "cells_in_the_ending": 1, "outer_planes_before_relaxing": "YP, YP at 2.8 Å", "on_the_relaxed_bare_face": "each element's outermost atom lies at a depth of 0.0 Å for P and 0.1 Å for Y", "note": "The lattice lengths are the unstrained crystal's, and the bare levels the strained film's.", "bare_work_function_eV": 4.11}, "fit": "5 cells of YP(100) on 2 of AgInTe₂(001), with [031] along [110], in 84.4 Å² and 106 atoms; the film is strained by +2.5% and +2.5% in the plane and −0.4% along its normal", "values": {"electron_barrier_eV": 0.57, "hole_barrier_eV": 0.23, "work_of_separation_J_per_m2": 0.62, "shortest_distance_across_A": 2.5, "interface_dipole_eV": -1.43}, "standard_errors": {"electron_barrier_eV": 0.05, "hole_barrier_eV": 0.05, "interface_dipole_eV": 0.05}, "definitions": {"electron_barrier_eV": "The substrate's conduction edge less the Fermi level.", "hole_barrier_eV": "The Fermi level less the substrate's valence edge.", "work_of_separation_J_per_m2": "The energy to part the interface into two relaxed slabs, with the film still strained.", "shortest_distance_across_A": "The shortest distance between an atom of the substrate and one of the film.", "interface_dipole_eV": "How far joining raises the film's levels against the substrate's, from where a common vacuum level puts them.", "standard_errors": "Rough allowances for tied endings, a field in a slab, charge in r²SCAN's bands or a semimetal's gap on the k-mesh. They aren't statistical, and leave out the method's own error."}, "search": ["the learned potential PET-MAD, with D3's dispersion, relaxed 32 placings, and has a work of separation of 0.57 J/m² for this one", "AgInTe₂ ends, before relaxing and in one cell of its face, in Te, AgIn at 1.6 Å (the cut goes through a plane of Te₂, and leaves it partly filled, with Te)", "YP ends, before relaxing and in one cell of its face, in YP, YP at 2.8 Å"], "other_endings": [], "bonding": "shortest distance across 2.50 Å (P–Te, the film's atom first); contacts within 1.17 times their covalent radii and 0.7 Å of both atoms' shortest: P–Te 1.2 per nm² at 2.50 Å, P–Ag 1.2 per nm² at 2.54 Å, Y–Te 2.4 per nm² at 3.03–3.16 Å, Y–Ag 1.2 per nm² at 3.19 Å, Y–In 1.2 per nm² at 3.47 Å", "structure": {"cell_A": [[6.496, 6.496, 0.0], [-6.496, 6.496, 0.0], [0.0, 0.0, 50.4]], "symbols": "Te Ag In Te Te Ag In Te Te Ag In Te Te Ag In Te Te Ag In Te Te Ag In Te Te Ag In Te Te Ag In Te Te Ag In Te Te Ag In Te Te Ag In Te Te Ag In Te Te Ag In Te Te Ag In Te Y P Y P Y P Y P Y P Y P Y P Y P Y P Y P Y P Y P Y P Y P Y P Y P Y P Y P Y P Y P Y P Y P Y P Y P Y P", "substrate_atoms": 56, "positions_from_the_learned_potential_A": [[4.59, 5.43, 7.29], [-2.35, 10.09, 9.16], [5.99, 6.09, 9.45], [1.65, 4.73, 10.6], [-1.73, 8.14, 10.91], [3.06, 6.34, 12.35], [0.05, 9.76, 12.38], [4.87, 4.9, 13.95], [-4.87, 8.09, 13.95], [0.0, 0.0, 15.54], [3.25, 3.25, 15.54], [-1.6, 8.12, 17.12], [1.6, 4.87, 17.12], [0.0, 3.25, 18.71], [-3.25, 6.5, 18.71], [1.62, 1.65, 20.29], [-1.62, 11.34, 20.29], [3.25, 3.25, 21.88], [0.0, 0.0, 21.88], [1.65, 4.87, 23.47], [-1.65, 8.12, 23.47], [-3.16, 6.34, 25.17], [0.08, 3.2, 25.07], [4.51, 4.87, 26.37], [-4.57, 8.3, 26.67], [-6.47, 6.47, 27.02], [-2.5, 9.52, 28.56], [1.91, 5.01, 29.62], [-1.9, 5.43, 7.29], [-2.35, 3.6, 9.16], [-0.51, 6.09, 9.45], [1.65, 11.23, 10.6], [4.76, 8.14, 10.91], [-3.43, 6.34, 12.35], [0.05, 3.26, 12.38], [-1.62, 4.9, 13.95], [1.62, 8.09, 13.95], [0.0, 6.5, 15.54], [3.25, 9.74, 15.54], [-1.6, 1.62, 17.12], [1.6, 11.37, 17.12], [0.0, 9.74, 18.71], [3.25, 6.5, 18.71], [1.62, 8.15, 20.29], [-1.62, 4.84, 20.29], [-3.25, 3.25, 21.88], [0.0, 6.5, 21.88], [-4.84, 4.87, 23.47], [4.84, 8.12, 23.47], [2.94, 6.79, 24.99], [-0.12, 9.81, 25.02], [-1.14, 5.09, 26.78], [1.47, 8.27, 26.81], [0.15, 8.91, 29.46], [-3.66, 4.2, 27.22], [1.16, 11.57, 29.21], [1.99, 10.51, 42.99], [-0.61, 11.81, 43.11], [-0.61, 11.81, 40.28], [1.99, 10.5, 40.25], [1.99, 10.51, 37.45], [-0.61, 11.81, 37.45], [-0.62, 11.78, 34.64], [1.99, 10.5, 34.65], [2.05, 10.48, 31.87], [-0.71, 11.77, 31.92], [0.69, 1.41, 42.99], [-1.91, 2.71, 43.11], [-1.91, 2.71, 40.28], [0.69, 1.41, 40.25], [0.69, 1.41, 37.45], [-1.91, 2.71, 37.45], [-1.9, 2.71, 34.61], [0.69, 1.41, 34.6], [0.66, 1.24, 31.84], [-1.87, 2.69, 31.75], [-1.91, 9.21, 42.99], [1.99, 4.01, 43.11], [1.99, 4.01, 40.28], [-1.91, 9.2, 40.25], [-1.91, 9.21, 37.45], [1.99, 4.01, 37.45], [1.98, 4.04, 34.65], [-1.92, 9.2, 34.65], [-1.89, 9.15, 31.9], [1.97, 3.88, 31.86], [3.29, 6.61, 42.99], [0.69, 7.91, 43.11], [0.69, 7.91, 40.28], [3.29, 6.6, 40.25], [3.28, 6.61, 37.45], [0.69, 7.91, 37.45], [0.69, 7.91, 34.61], [3.26, 6.62, 34.64], [3.35, 6.65, 31.87], [0.68, 7.92, 31.77], [-0.61, 5.31, 42.99], [-3.21, 6.61, 43.11], [-3.21, 6.61, 40.28], [-0.61, 5.31, 40.25], [-0.61, 5.31, 37.45], [-3.21, 6.61, 37.45], [-3.21, 6.6, 34.63], [-0.6, 5.3, 34.61], [-0.66, 5.29, 31.83], [-3.16, 6.62, 31.86]], "relaxed_positions_A": [[4.59, 5.43, 7.29], [-2.35, 10.09, 9.16], [5.99, 6.09, 9.45], [1.65, 4.73, 10.6], [-1.73, 8.14, 10.91], [3.06, 6.34, 12.35], [0.05, 9.76, 12.38], [4.87, 4.9, 13.95], [-4.87, 8.09, 13.95], [0.0, 0.0, 15.54], [3.25, 3.25, 15.54], [-1.6, 8.12, 17.12], [1.6, 4.87, 17.12], [0.0, 3.25, 18.71], [-3.25, 6.5, 18.71], [1.62, 1.65, 20.29], [-1.62, 11.34, 20.29], [3.25, 3.25, 21.88], [0.0, 0.0, 21.88], [1.65, 4.87, 23.47], [-1.65, 8.12, 23.47], [-3.13, 6.35, 25.16], [0.07, 3.2, 25.07], [4.51, 4.89, 26.37], [-4.57, 8.29, 26.63], [-6.51, 6.52, 27.09], [-2.46, 9.46, 28.51], [1.95, 4.91, 29.62], [-1.9, 5.43, 7.29], [-2.35, 3.6, 9.16], [-0.51, 6.09, 9.45], [1.65, 11.23, 10.6], [4.76, 8.14, 10.91], [-3.43, 6.34, 12.35], [0.05, 3.26, 12.38], [-1.62, 4.9, 13.95], [1.62, 8.09, 13.95], [0.0, 6.5, 15.54], [3.25, 9.74, 15.54], [-1.6, 1.62, 17.12], [1.6, 11.37, 17.12], [0.0, 9.74, 18.71], [3.25, 6.5, 18.71], [1.62, 8.15, 20.29], [-1.62, 4.84, 20.29], [-3.25, 3.25, 21.88], [0.0, 6.5, 21.88], [-4.84, 4.87, 23.47], [4.84, 8.12, 23.47], [2.92, 6.8, 24.98], [-0.1, 9.81, 25.05], [-1.16, 5.11, 26.76], [1.5, 8.27, 26.84], [0.16, 8.85, 29.5], [-3.64, 4.19, 27.38], [1.06, 11.58, 29.27], [1.99, 10.5, 43.01], [-0.61, 11.8, 43.13], [-0.61, 11.8, 40.31], [1.99, 10.5, 40.28], [1.99, 10.5, 37.47], [-0.61, 11.8, 37.47], [-0.61, 11.78, 34.67], [1.99, 10.49, 34.68], [2.06, 10.47, 31.91], [-0.7, 11.78, 31.93], [0.69, 1.41, 43.01], [-1.91, 2.71, 43.13], [-1.91, 2.71, 40.31], [0.69, 1.4, 40.28], [0.69, 1.41, 37.47], [-1.91, 2.71, 37.47], [-1.9, 2.7, 34.64], [0.7, 1.41, 34.63], [0.67, 1.24, 31.86], [-1.88, 2.68, 31.77], [-1.9, 9.2, 43.01], [1.99, 4.01, 43.13], [1.99, 4.01, 40.31], [-1.91, 9.2, 40.28], [-1.91, 9.2, 37.47], [1.99, 4.01, 37.47], [1.99, 4.02, 34.69], [-1.92, 9.2, 34.68], [-1.9, 9.15, 31.92], [1.95, 3.89, 31.9], [3.29, 6.61, 43.01], [0.69, 7.91, 43.13], [0.69, 7.91, 40.31], [3.29, 6.6, 40.28], [3.29, 6.61, 37.47], [0.69, 7.9, 37.47], [0.69, 7.9, 34.64], [3.27, 6.61, 34.66], [3.33, 6.63, 31.89], [0.69, 7.9, 31.8], [-0.61, 5.31, 43.01], [-3.2, 6.61, 43.13], [-3.21, 6.61, 40.31], [-0.61, 5.3, 40.28], [-0.61, 5.31, 37.47], [-3.21, 6.61, 37.47], [-3.21, 6.6, 34.65], [-0.6, 5.29, 34.64], [-0.64, 5.29, 31.86], [-3.15, 6.6, 31.88]], "largest_force_eV_per_A": 0.023}, "notes_on_the_results": {"warnings": ["AgInTe₂'s bare levels, and so the dipole, are those of its partly filled plane, and may be far from a real surface's. So may the line-up, where the crystals hardly bond.", "YP has few states at its Fermi level, which its faces, strain or doping can therefore move, and it's calculated without spin–orbit coupling. On this k-mesh its slab shows a gap of 0.10 eV, within which that level is unsure, and the standard errors allow half of it.", "The joined cell has rearranged, moving an atom of Ag in AgInTe₂ by 2.7 Å, and another search could end elsewhere.", "The crystals have begun to react or mix, and the values include that. These atoms have lost at least half of their shortest bonds to their own crystal, and are bonded to the other: 1 Te of AgInTe₂ (from Ag to P)."]}, "run_times": ["structure search with the learned potential PET-MAD and D3 (106 atoms): 171 s on 16 vCPUs (AMD EPYC).", "r²SCAN+rVV10 potentials and edges of a bulk crystal in our DFT code (8 atoms): 6 s on 16 vCPUs (AMD EPYC).", "HSE06 band edges of a bulk crystal in our DFT code (8 atoms): 16 s on 16 vCPUs (AMD EPYC).", "r²SCAN+rVV10 relaxation of a slab in our DFT code, 3 runs (50 to 106 atoms): 55 to 270 s each on 16 vCPUs (AMD EPYC, Intel Xeon).", "r²SCAN+rVV10 single point of a slab in our DFT code (106 atoms): 299 s on 60 vCPUs (AMD EPYC).", "r²SCAN+rVV10 single point of a slab in our DFT code, 2 runs (50 to 56 atoms): 59 to 175 s each on 16 vCPUs (AMD EPYC)."]}